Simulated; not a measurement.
{"series": "Grain boundaries in RuAl (CsCl type): symmetric tilt about [-111]", "what_changes": "the tilt angle, which is 0° on (110)", "about": "These values are gathered from the members' own records, and the series may have further members that aren't given here. A pair of members is compared in the methods that have both. The methods disagree on it if two put it in opposite orders, each by more than any stated margin, and it's otherwise too close to tell if one is within that margin. Signs are counted likewise. A percentage is null where the mean size is within the margin. Agreement between methods doesn't show that they're right.", "quantities": [{"quantity": "the boundary's energy, in J/m²", "methods_and_checks": ["DFT at 0 K in the DFT code, on the lowest form that a search with potentials found, but for any that was set aside. r²SCAN relaxed it, and PBEsol and RPBE are single points, scaled to their own bulk volumes. The boundary has the crystal's own composition. The parted faces keep the boundary's repeat, with no larger reconstruction, and may keep part of the boundary. A larger repeat or a further search may find a weaker cut. Our energies of conducting compounds' boundaries have no lab check, as we found no usable measurement."], "members": [{"member": "17.9°, Σ31 (651)[-111] symmetric tilt boundary", "r²SCAN": 1.578, "PBEsol": 1.571, "RPBE": 1.399}, {"member": "21.8°, Σ21 (541)[-111] symmetric tilt boundary", "r²SCAN": 1.627, "PBEsol": 1.617, "RPBE": 1.439}, {"member": "27.8°, Σ13 (431)[-111] symmetric tilt boundary", "r²SCAN": 1.595, "PBEsol": 1.601, "RPBE": 1.417}, {"member": "32.2°, Σ39 (752)[-111] symmetric tilt boundary", "r²SCAN": 1.676, "PBEsol": 1.66, "RPBE": 1.479}, {"member": "38.2°, Σ7 (321)[-111] symmetric tilt boundary", "note": "With all its atoms free, the cleaved cell's thin grains or its second boundary changed, and r²SCAN's work of separation was 3.82 J/m². So the half of it around that boundary was held, which can leave the work a few per cent high.", "r²SCAN": 1.542, "PBEsol": 1.514, "RPBE": 1.351}, {"member": "46.8°, Σ19 (532)[-111] symmetric tilt boundary", "note": "The grains are distorted even in their middles (an atom's neighbours lie up to 0.13 Å from their places), so the two boundaries interact. ", "r²SCAN": 1.484, "PBEsol": 1.447, "RPBE": 1.299}, {"member": "50.6°, Σ37 (743)[-111] symmetric tilt boundary", "note": "The grains are distorted even in their middles (an atom's neighbours lie up to 0.22 Å from their places), so the two boundaries interact. ", "r²SCAN": 1.372, "PBEsol": 1.335, "RPBE": 1.202}, {"member": "60.0°, Σ3 (112)[1-10] symmetric tilt boundary", "r²SCAN": 0.633, "PBEsol": 0.61, "RPBE": 0.557}], "agreement": {"margin": 0.02, "all methods": {"on_each_member's_sign": {"agree": 8, "disagree": 0}, "on_each_pair's_order": {"agree": 26, "disagree": 0, "too_close_to_tell": 2}}, "PBEsol against r²SCAN": {"on_each_member's_sign": {"agree": 8, "disagree": 0}, "on_each_pair's_order": {"agree": 26, "disagree": 0, "too_close_to_tell": 2}, "mean_difference": -0.019, "mean_absolute_difference_as_percent_of_the_mean_size": 1.4, "mean_absolute_difference_in_changes_between_members_as_percent_of_their_mean_size": 5.7}, "RPBE against r²SCAN": {"on_each_member's_sign": {"agree": 8, "disagree": 0}, "on_each_pair's_order": {"agree": 27, "disagree": 0, "too_close_to_tell": 1}, "mean_difference": -0.17, "mean_absolute_difference_as_percent_of_the_mean_size": 11.9, "mean_absolute_difference_in_changes_between_members_as_percent_of_their_mean_size": 11.0}}}, {"quantity": "the work of separation, in J/m²", "methods_and_checks": ["DFT at 0 K in the DFT code, on the lowest form that a search with potentials found, but for any that was set aside. r²SCAN relaxed it, and PBEsol and RPBE are single points, scaled to their own bulk volumes. The boundary has the crystal's own composition. The parted faces keep the boundary's repeat, with no larger reconstruction, and may keep part of the boundary. A larger repeat or a further search may find a weaker cut. Our energies of conducting compounds' boundaries have no lab check, as we found no usable measurement."], "members": [{"member": "17.9°, Σ31 (651)[-111] symmetric tilt boundary", "r²SCAN": 3.62, "PBEsol": 3.84, "RPBE": 3.02}, {"member": "21.8°, Σ21 (541)[-111] symmetric tilt boundary", "r²SCAN": 3.61, "PBEsol": 3.83, "RPBE": 3.02}, {"member": "27.8°, Σ13 (431)[-111] symmetric tilt boundary", "r²SCAN": 3.7, "PBEsol": 3.93, "RPBE": 3.11}, {"member": "32.2°, Σ39 (752)[-111] symmetric tilt boundary", "r²SCAN": 3.67, "PBEsol": 3.92, "RPBE": 3.09}, {"member": "38.2°, Σ7 (321)[-111] symmetric tilt boundary", "note": "With all its atoms free, the cleaved cell's thin grains or its second boundary changed, and r²SCAN's work of separation was 3.82 J/m². So the half of it around that boundary was held, which can leave the work a few per cent high.", "r²SCAN": 3.83, "PBEsol": 4.1, "RPBE": 3.25}, {"member": "46.8°, Σ19 (532)[-111] symmetric tilt boundary", "note": "The grains are distorted even in their middles (an atom's neighbours lie up to 0.13 Å from their places), so the two boundaries interact. ", "r²SCAN": 3.97, "PBEsol": 4.24, "RPBE": 3.36}, {"member": "50.6°, Σ37 (743)[-111] symmetric tilt boundary", "note": "The grains are distorted even in their middles (an atom's neighbours lie up to 0.22 Å from their places), so the two boundaries interact. ", "r²SCAN": 4.13, "PBEsol": 4.4, "RPBE": 3.5}, {"member": "60.0°, Σ3 (112)[1-10] symmetric tilt boundary", "r²SCAN": 4.86, "PBEsol": 5.12, "RPBE": 4.15}], "agreement": {"margin": 0.04, "all methods": {"on_each_member's_sign": {"agree": 8, "disagree": 0}, "on_each_pair's_order": {"agree": 26, "disagree": 0, "too_close_to_tell": 2}}, "PBEsol against r²SCAN": {"on_each_member's_sign": {"agree": 8, "disagree": 0}, "on_each_pair's_order": {"agree": 26, "disagree": 0, "too_close_to_tell": 2}, "mean_difference": 0.249, "mean_absolute_difference_as_percent_of_the_mean_size": 6.3, "mean_absolute_difference_in_changes_between_members_as_percent_of_their_mean_size": 5.9}, "RPBE against r²SCAN": {"on_each_member's_sign": {"agree": 8, "disagree": 0}, "on_each_pair's_order": {"agree": 26, "disagree": 0, "too_close_to_tell": 2}, "mean_difference": -0.611, "mean_absolute_difference_as_percent_of_the_mean_size": 15.6, "mean_absolute_difference_in_changes_between_members_as_percent_of_their_mean_size": 10.0}}}, {"quantity": "the excess volume, in Å³/Å²", "methods_and_checks": ["DFT at 0 K in the DFT code, on the lowest form that a search with potentials found, but for any that was set aside. r²SCAN relaxed it, and PBEsol and RPBE are single points, scaled to their own bulk volumes. The boundary has the crystal's own composition. The parted faces keep the boundary's repeat, with no larger reconstruction, and may keep part of the boundary. A larger repeat or a further search may find a weaker cut. Our energies of conducting compounds' boundaries have no lab check, as we found no usable measurement."], "members": [{"member": "17.9°, Σ31 (651)[-111] symmetric tilt boundary", "r²SCAN": 0.26}, {"member": "21.8°, Σ21 (541)[-111] symmetric tilt boundary", "r²SCAN": 0.28}, {"member": "27.8°, Σ13 (431)[-111] symmetric tilt boundary", "r²SCAN": 0.31}, {"member": "32.2°, Σ39 (752)[-111] symmetric tilt boundary", "r²SCAN": 0.28}, {"member": "38.2°, Σ7 (321)[-111] symmetric tilt boundary", "note": "With all its atoms free, the cleaved cell's thin grains or its second boundary changed, and r²SCAN's work of separation was 3.82 J/m². So the half of it around that boundary was held, which can leave the work a few per cent high.", "r²SCAN": 0.24}, {"member": "46.8°, Σ19 (532)[-111] symmetric tilt boundary", "note": "The grains are distorted even in their middles (an atom's neighbours lie up to 0.13 Å from their places), so the two boundaries interact. ", "r²SCAN": 0.22}, {"member": "50.6°, Σ37 (743)[-111] symmetric tilt boundary", "note": "The grains are distorted even in their middles (an atom's neighbours lie up to 0.22 Å from their places), so the two boundaries interact. ", "r²SCAN": 0.19}, {"member": "60.0°, Σ3 (112)[1-10] symmetric tilt boundary", "r²SCAN": 0.14}]}]}